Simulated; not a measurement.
{"formula": "Y2Pd15Ag2", "space_group": "R-3m", "property": "orbital make-up of the electronic states", "method": {"name": "r²SCAN, with Löwdin's projections of the states", "program": "our DFT code", "known_error": "In our tests on 61 crystals, our DFT code and VASP agreed within 0.05 eV on a centre and 1 point on a share nine times in ten, but another choice of orbitals often changes a share by 10 to 60% of itself, and typically moves a centre by 0.1 eV, or by 0.3 for an early metal's d and 0.7 for a metal's p."}, "notes": ["Our DFT code projects the states on free atoms' orbitals, made orthogonal by Löwdin's method, and our own script averages over energy, so counts and shares are approximate.", "A shell's centre is the mean energy of the middle 80% of its filled states, over all its element's atoms, and its marks are the means around their 10% and 90% points. Its count includes its share of the bonds, so a formally empty shell has one too.", "Energies are from the Fermi level, and states are counted down to −12 eV, or −17 for Y 4d. A shell may have gaps between its marks, so its centre is a mean and needn't be a level. Weight in a distant band can pull a mark far out, and the centre too.", "Densities of states are of both spins, and are converged to about 5%, except beside narrow peaks and in dips. Those at the Fermi level are averaged over about 0.1 eV, so beside a steep edge they take in its tail.", "The rest of the states lies in shells that aren't named, such as most elements' outer s, or in no orbital, as between the atoms. Most metals' empty p shells aren't projected on, so their neighbours' counts and shares take in part of that weight.", "The d shell of Y is wide enough to take in part of the neighbours' states, so its weight in the filled states and at the Fermi level can be too high."], "values": {"filled_shells": {"Y 4d": {"electrons_per_atom": 1.7, "centre_eV": -2.63, "lower_mark_eV": -4.6, "upper_mark_eV": -0.7}, "Pd 4d": {"electrons_per_atom": 9.3, "centre_eV": -2.61, "lower_mark_eV": -4.7, "upper_mark_eV": -0.8}, "Ag 4d": {"electrons_per_atom": 9.8, "centre_eV": -4.35, "lower_mark_eV": -5.3, "upper_mark_eV": -2.3}}, "states_at_the_fermi_level_per_eV_per_atom": 0.95, "mean_states_per_eV_per_atom_in_ranges_from_the_fermi_level": {"−1.5 to 0 eV": 1.54, "−0.3 to 0 eV": 0.95, "0 to 0.3 eV": 0.63, "0 to 1.5 eV": 0.39}, "shares_at_the_fermi_level_percent": {"Pd 4d": 86, "Y 4d": 3, "Ag 4d": 1, "the rest": 11}, "states_at_the_fermi_level_per_eV_per_atom_of_its_element": {"Y 4d": 0.24, "Pd 4d": 1.04, "Ag 4d": 0.051}}, "structure": {"cell": {"a": 9.052, "c": 13.593}, "sites": [["Y", "6c", 0, 0, 0.3448], ["Pd", "9d", 0.5, 0, 0.5], ["Pd", "18f", 0.3174, 0, 0], ["Pd", "18h", 0.1639, 0.8361, 0.4924], ["Ag", "6c", 0, 0, 0.0982]], "relaxed_in": "r²SCAN", "starting_structure": "a guess, made by putting other elements into a known structure and scaling its cell"}, "ground_state": {"method": "r²SCAN", "program": "our DFT code", "energy_above_hull_meV_per_atom": 67, "magnetic_order": "none"}, "notes_on_the_results": {"notes": ["Within 1.5 eV of the Fermi level the density of states, per eV and atom and averaged over about 0.1 eV, is highest (2.49) at −1.20 eV. Within 1.5 eV of the Fermi level it is lowest (0.27) at +0.85 eV."]}, "run_times": {"this_property": ["Our DFT code, r²SCAN single point with density of states (19 atoms, 6×6×6 k-mesh, 10×10×10 k-mesh for the density of states): 79 s on 16 vCPUs (Intel Xeon)."]}}